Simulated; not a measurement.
{"formula": "Ba2SnTe4", "space_group": "P2_1/c", "property": "orbital make-up of the electronic states", "method": {"name": "r²SCAN+rVV10, with Löwdin's projections of the states", "program": "our DFT code", "known_error": "In our tests on 61 crystals, our DFT code and VASP agreed within 0.05 eV on a centre and 1 point on a share nine times in ten, but another choice of orbitals often changes a share by 10 to 60% of itself, and typically moves a centre by 0.1 eV, or by 0.3 for an early metal's d and 0.7 for a metal's p."}, "notes": ["Our DFT code projects the states on free atoms' orbitals, made orthogonal by Löwdin's method, and our own script averages over energy, so counts and shares are approximate.", "A shell's centre is the mean energy of the middle 80% of its filled states, over all its element's atoms, and its marks are the means around their 10% and 90% points. Its count includes its share of the bonds, so a formally empty shell has one too.", "Energies are from the valence-band top, and states are counted down to −17 eV. A shell may have gaps between its marks, so its centre is a mean and needn't be a level. Weight in a distant band can pull a mark far out, and the centre too.", "The shares of the highest filled and the lowest empty state are means over any states that are degenerate with them. Those within 0.3 eV can differ, since a flatter band nearby can outweigh that state.", "The rest of the states lies in shells that aren't named, such as most elements' outer s, or in no orbital, as between the atoms. Most metals' empty p shells aren't projected on, so their neighbours' counts and shares take in part of that weight.", "The empty d shell of Ba is projected on for the shares, and not for the counts.", "The d shell of Ba is wide enough to take in part of the neighbours' states, so its weight in the filled states can be too high.", "These states are calculated without spin–orbit coupling, which would split Ba 5p, Sn 5p and Te 5p.", "The remaining notes are on the crystal's structure and ground state.", "Without spin–orbit coupling, a narrow gap in r²SCAN+rVV10 of a compound of Sb, Te, Hg or Tl can be too wide as well as too narrow.", "With spin–orbit coupling a gap in r²SCAN+rVV10 is usually too narrow, so it needn't be nearer the real one than the gap without."], "caution": "The crystal's structure or ground state is in some doubt; see the notes after the results.", "structure": {"cell": {"a": 8.98, "b": 10.096, "c": 13.217, "beta": 114.03}, "sites": [["Ba", "4e", 0.0365, 0.1361, 0.3393], ["Ba", "4e", 0.4067, 0.1199, 0.1549], ["Sn", "4e", 0.3091, 0.6813, 0.9909], ["Te", "4e", 0.0701, 0.6339, 0.4612], ["Te", "4e", 0.2522, 0.6246, 0.7738], ["Te", "4e", 0.2693, 0.0285, 0.6118], ["Te", "4e", 0.3997, 0.1869, 0.8893]], "relaxed_in": "r²SCAN+rVV10", "starting_structure": "a guess, made by putting other elements into another crystal's structure, and relaxing or resizing it with learned potentials"}, "values": {"filled_shells": {"Ba 5p": {"electrons_per_atom": 6.0, "centre_eV": -13.35, "lower_mark_eV": -13.5, "upper_mark_eV": -12.9}, "Sn 5s": {"electrons_per_atom": 1.4, "centre_eV": -7.87, "lower_mark_eV": -11.4, "upper_mark_eV": -5.2}, "Sn 5p": {"electrons_per_atom": 2.3, "centre_eV": null, "lower_mark_eV": null, "upper_mark_eV": -1.5}, "Te 5s": {"electrons_per_atom": 1.8, "centre_eV": -10.48, "lower_mark_eV": -11.5, "upper_mark_eV": -7.5}, "Te 5p": {"electrons_per_atom": 4.8, "centre_eV": -1.85, "lower_mark_eV": -4.0, "upper_mark_eV": -0.7}}, "shares_within_0.3_eV_of_the_valence_band_top_percent": {"Te 5p": 82, "Sn 5p": 6, "Ba 5d": 5, "Te 5s": 3, "Sn 5s": 1, "the rest": 3}, "shares_within_0.3_eV_of_the_conduction_band_bottom_percent": {"Te 5p": 48, "Sn 5s": 25, "Ba 5d": 16, "Te 5s": 3, "Sn 5p": 3, "the rest": 4}, "shares_of_the_highest_filled_state_percent": {"Te 5p": 89, "Sn 5p": 4, "Ba 5d": 2, "Te 5s": 2, "the rest": 3}, "shares_of_the_lowest_empty_state_percent": {"Te 5p": 45, "Sn 5s": 23, "Ba 5d": 15, "Te 5s": 8, "Sn 5p": 1, "the rest": 8}}, "ground_state": {"method": "r²SCAN+rVV10", "program": "our DFT code", "energy_above_hull_meV_per_atom": 16, "magnetic_order": "none"}, "notes_on_the_results": {"notes": ["Part of Sn 5p lies far down, among the s bands, which pull its lower mark down to −10.5 eV, and can pull its centre too, which comes out at −4.34 eV, so neither is given as a value.", "The highest energy at which Ba 5p holds most of the states is −13.15 eV, and the next band begins 1.35 eV above that.", "The remaining notes are on the crystal's structure and ground state.", "An estimate puts this formula's other structure higher. It rests on a stored DFT result in our DFT code's r²SCAN, shifted by a fit to the scale of our DFT code's r²SCAN+rVV10. Only the shift depends on a structure that a learned potential relaxed.", "The ground state's band edges weren't searched for again with spin–orbit coupling, so its gap with that may be too wide."]}, "run_times": {"this_property": ["Our DFT code, r²SCAN+rVV10 single point with density of states, 2 runs (28 atoms, 3×3×3 k-mesh, 210-point k-mesh for the density of states): 3.2 to 4.2 min each on 16 vCPUs (AMD EPYC).", "Of these, the runs added for the analysis of the shells (methods run: r²SCAN+rVV10) used 51 vCPU-minutes.", "Of these, the runs added for the analysis of the band edges (methods run: r²SCAN+rVV10) used 67 vCPU-minutes.", "A calculation may also rest on runs that weren't added for it."]}}